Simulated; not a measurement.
{"series": "Light impurities in ZrB₂, at B vacancies", "what_changes": "the guest", "about": "These values are gathered from the members' own records, and the series may have further members that aren't given here. A pair of members is compared in the methods that have both. The methods disagree on it if two put it in opposite orders, each by more than any stated margin, and it's otherwise too close to tell if one is within that margin. Signs are counted likewise. A percentage is null where the mean size is within the margin. Agreement between methods doesn't show that they're right.", "quantities": [{"quantity": "the static solution energy from the guest's element, with the removed atom going to its own pure element, in eV", "methods_and_checks": ["Calculated in VASP, in an ideal crystal, at r²SCAN's structures, which began from learned potentials' searches. The other methods are single points. We found no sound measurement for this sort of guest and host, so these values are unchecked."], "members": [{"member": "H", "note": "The guest's element is taken as H₂ gas.", "r²SCAN": 2.77, "r²SCAN+rVV10": 2.79, "PBEsol": 2.73, "RPBE": 2.78}, {"member": "C", "note": "The guest's element is taken as diamond, which is not its standard state.", "r²SCAN": 1.79, "r²SCAN+rVV10": 1.79, "PBEsol": 1.66, "RPBE": 1.72}, {"member": "N", "note": "The guest's element is taken as N₂ gas.", "r²SCAN": 3.22, "r²SCAN+rVV10": 3.1, "PBEsol": 2.86, "RPBE": 3.48}, {"member": "O", "note": "The guest's element is taken as O₂ gas.", "r²SCAN": 1.4, "r²SCAN+rVV10": 1.34, "PBEsol": 1.47, "RPBE": 1.82}, {"member": "F", "note": "The guest's element is taken as F₂ gas.", "r²SCAN": 2.5, "r²SCAN+rVV10": 2.48, "PBEsol": 2.88, "RPBE": 3.04}, {"member": "Cl", "note": "The guest's element is taken as Cl₂ gas.", "r²SCAN": 7.86, "r²SCAN+rVV10": 7.69, "PBEsol": 7.33, "RPBE": 7.99}], "agreement": {"margin": 0.03, "all methods": {"on_each_member's_sign": {"agree": 6, "disagree": 0}, "on_each_pair's_order": {"agree": 12, "disagree": 2, "too_close_to_tell": 1}}, "r²SCAN+rVV10 against r²SCAN": {"on_each_member's_sign": {"agree": 6, "disagree": 0}, "on_each_pair's_order": {"agree": 15, "disagree": 0}, "mean_difference": -0.0583, "mean_absolute_difference_as_percent_of_the_mean_size": 2.0, "mean_absolute_difference_in_changes_between_members_as_percent_of_their_mean_size": 3.7}, "PBEsol against r²SCAN": {"on_each_member's_sign": {"agree": 6, "disagree": 0}, "on_each_pair's_order": {"agree": 13, "disagree": 1, "too_close_to_tell": 1}, "mean_difference": -0.102, "mean_absolute_difference_as_percent_of_the_mean_size": 7.7, "mean_absolute_difference_in_changes_between_members_as_percent_of_their_mean_size": 16.1}, "RPBE against r²SCAN": {"on_each_member's_sign": {"agree": 6, "disagree": 0}, "on_each_pair's_order": {"agree": 13, "disagree": 2}, "mean_difference": 0.215, "mean_absolute_difference_as_percent_of_the_mean_size": 7.3, "mean_absolute_difference_in_changes_between_members_as_percent_of_their_mean_size": 12.0}}}, {"quantity": "the static binding energy of an interstitial guest to the vacancy, positive where they attract, in eV", "methods_and_checks": ["Calculated in VASP, in an ideal crystal, at r²SCAN's structures, which began from learned potentials' searches. The other methods are single points. We found no sound measurement for this sort of guest and host, so these values are unchecked."], "members": [{"member": "H", "r²SCAN": 1.88, "r²SCAN+rVV10": 1.89, "PBEsol": 1.84, "RPBE": 1.82}, {"member": "C", "r²SCAN": 5.9, "r²SCAN+rVV10": 6.04, "PBEsol": 6.28, "RPBE": 5.71}, {"member": "N", "r²SCAN": 2.86, "r²SCAN+rVV10": 2.96, "PBEsol": 3.25, "RPBE": 2.88}, {"member": "O", "r²SCAN": 3.09, "r²SCAN+rVV10": 3.15, "PBEsol": 3.26, "RPBE": 3.04}, {"member": "F", "r²SCAN": 3.35, "r²SCAN+rVV10": 3.36, "PBEsol": 3.39, "RPBE": 3.29}, {"member": "Cl", "r²SCAN": 6.37, "r²SCAN+rVV10": 6.48, "PBEsol": 6.78, "RPBE": 6.17}], "agreement": {"margin": 0.03, "all methods": {"on_each_member's_sign": {"agree": 6, "disagree": 0}, "on_each_pair's_order": {"agree": 14, "disagree": 0, "too_close_to_tell": 1}}, "r²SCAN+rVV10 against r²SCAN": {"on_each_member's_sign": {"agree": 6, "disagree": 0}, "on_each_pair's_order": {"agree": 15, "disagree": 0}, "mean_difference": 0.0717, "mean_absolute_difference_as_percent_of_the_mean_size": 1.8, "mean_absolute_difference_in_changes_between_members_as_percent_of_their_mean_size": 3.1}, "PBEsol against r²SCAN": {"on_each_member's_sign": {"agree": 6, "disagree": 0}, "on_each_pair's_order": {"agree": 14, "disagree": 0, "too_close_to_tell": 1}, "mean_difference": 0.225, "mean_absolute_difference_as_percent_of_the_mean_size": 6.1, "mean_absolute_difference_in_changes_between_members_as_percent_of_their_mean_size": 11.0}, "RPBE against r²SCAN": {"on_each_member's_sign": {"agree": 6, "disagree": 0}, "on_each_pair's_order": {"agree": 15, "disagree": 0}, "mean_difference": -0.09, "mean_absolute_difference_as_percent_of_the_mean_size": 2.5, "mean_absolute_difference_in_changes_between_members_as_percent_of_their_mean_size": 4.8}}}]}